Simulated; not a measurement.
{"formula": "Ca(PF6)F", "space_group": "P-1", "property": "orbital make-up of the electronic states", "method": {"name": "r²SCAN, with Löwdin's projections of the states", "program": "our DFT code", "known_error": "In our tests on 61 crystals, our DFT code and VASP agreed within 0.05 eV on a centre and 1 point on a share nine times in ten, but another choice of orbitals often changes a share by 10 to 60% of itself, and typically moves a centre by 0.1 eV, or by 0.3 for an early metal's d and 0.7 for a metal's p."}, "notes": ["Our DFT code projects the states on free atoms' orbitals, made orthogonal by Löwdin's method, and our own script averages over energy, so counts and shares are approximate.", "A shell's centre is the mean energy of the middle 80% of its filled states, over all its element's atoms, and its marks are the means around their 10% and 90% points. Its count includes its share of the bonds, so a formally empty shell has one too.", "What a shell has below the lowest energy that is counted, as in the 2s bands of N, O and F, is left out, so its count can be short.", "Energies are from the valence-band top, and states are counted down to −12 eV. A shell may have gaps between its marks, so its centre is a mean and needn't be a level. Weight in a distant band can pull a mark far out, and the centre too.", "The shares of the highest filled and the lowest empty state are means over any states that are degenerate with them. Those within 0.3 eV can differ, since a flatter band nearby can outweigh that state.", "The empty d shell of Ca is projected on for the shares, and not for the counts.", "The d shell of Ca is wide enough to take in part of the neighbours' states, so its weight in the filled states can be too high.", "The remaining notes are on the crystal's structure and ground state.", "The gap of a halide in r²SCAN is typically 25 to 35% too narrow, by our tests."], "caution": "Some of these results are doubtful; see the notes after them.", "values": {"filled_shells": {"P 3p": {"electrons_per_atom": 0.8, "centre_eV": -5.92, "lower_mark_eV": -6.2, "upper_mark_eV": -5.2}, "F 2p": {"electrons_per_atom": 5.6, "centre_eV": -2.33, "lower_mark_eV": -5.7, "upper_mark_eV": -0.4}}, "shares_within_0.3_eV_of_the_valence_band_top_percent": {"F 2p": 97, "Ca 3d": 2, "the rest": 1}, "shares_within_0.3_eV_of_the_conduction_band_bottom_percent": {"F 2p": 10, "Ca 3d": 7, "the rest": 83}, "shares_of_the_highest_filled_state_percent": {"F 2p": 99}, "shares_of_the_lowest_empty_state_percent": {"F 2p": 9, "Ca 3d": 5, "the rest": 86}}, "structure": {"cell": {"a": 4.449, "b": 7.227, "c": 6.987, "alpha": 75.19, "beta": 85.89, "gamma": 77.79}, "sites": [["Ca", "2i", 0.2188, 0.161, 0.3294], ["P", "2i", 0.3238, 0.3138, 0.8095], ["F", "2i", 0.0755, 0.1964, 0.9332], ["F", "2i", 0.0863, 0.5197, 0.8053], ["F", "2i", 0.1819, 0.3076, 0.6035], ["F", "2i", 0.267, 0.9003, 0.5957], ["F", "2i", 0.4296, 0.5692, 0.3066], ["F", "2i", 0.4404, 0.8918, 0.1903], ["F", "2i", 0.458, 0.3138, 0.0201]], "relaxed_in": "r²SCAN", "starting_structure": "a guess, made by putting other elements into another crystal's structure, and relaxing or resizing it with learned potentials"}, "ground_state": {"method": "r²SCAN", "program": "our DFT code", "energy_above_hull_meV_per_atom": 0, "magnetic_order": "none"}, "notes_on_the_results": {"notes": ["The rest of the states lies in shells that aren't named, such as most elements' outer s, or in no orbital, as between the atoms. At the conduction-band bottom it is so large that the named shells are a poor description. Most metals' empty p shells aren't projected on, so their neighbours' counts and shares take in part of that weight."]}, "run_times": {"this_property": ["Our DFT code, r²SCAN single point with density of states, 2 runs (18 atoms, 96 k-points, 832-point k-mesh for the density of states): 31 to 34 s each on 16 vCPUs (AMD EPYC).", "Of these, the runs added for the analysis of the shells (methods run: r²SCAN) used 9.1 vCPU-minutes.", "Of these, the runs added for the analysis of the band edges (methods run: r²SCAN) used 8.3 vCPU-minutes.", "A calculation may also rest on runs that weren't added for it."]}}